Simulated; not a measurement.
{"material": "amorphous Si₄₄La₃₇Ti₁₀Al₉ oxide", "family": "silicate, aluminate and oxynitride glasses", "design": {"Al": 9, "Mg": 0, "Sr": 0, "La": 37, "Y": 0, "Sc": 0, "Ta": 0, "Ti": 10, "nitrogen": 0}, "nominal_atomic_percent": {"Si": 15.88, "La": 13.36, "Ti": 3.61, "Al": 3.25, "O": 63.9}, "method": "One small cell of this glass, which a learned potential quenched from the melt. r²SCAN in the DFT code relaxed the atoms without spin, in a cell whose volume the potential had set, and HSE06 was run on the result. A gap lies between a cell's highest filled and lowest empty levels at Γ, so tail and defect states count. The formation energy is from the elements' crystals and O₂ and N₂ molecules, with no correction. The quench is many orders of magnitude faster than any real melt's, and the glass has no hydrogen or pores, so a deposited film may be denser or lighter. This composition may crystallise or unmix when it is really melted.", "check_against_measurements": "None of these values has been checked against measurements.", "atoms_in_the_cell": {"Al": 2, "La": 10, "O": 50, "Si": 13, "Ti": 3}, "shows_crystalline_order": false, "formation_energy_ev_per_atom": -3.27, "r2scan_gap_ev": 3.63, "hse06_gap_ev": 4.946, "relaxation": {"converged": true, "steps": 10, "energy_change_ev": -0.186, "largest_force_left_ev_per_angstrom": 0.034}, "structure_from_the_learned_potential": {"cubic_cell_side_angstrom": 10.412, "positions_angstrom": {"Al": [[4.963, 6.474, 6.825], [2.574, 4.625, 5.71]], "La": [[6.046, 2.236, 0.759], [9.439, 1.32, 9.782], [5.122, 5.123, 3.521], [6.542, 10.162, 6.579], [6.355, 3.575, 6.917], [3.523, 9.174, 3.726], [1.103, 6.209, 8.366], [8.597, 5.062, 2.309], [7.64, 9.276, 2.31], [0.338, 10.255, 5.971]], "O": [[5.895, 6.003, 8.286], [8.966, 7.763, 9.396], [7.757, 5.538, 10.231], [5.393, 2.989, 4.798], [3.37, 7.25, 7.668], [7.763, 0.647, 0.674], [10.379, 8.16, 7.17], [4.864, 8.135, 5.954], [8.775, 10.107, 7.922], [3.745, 8.155, 0.125], [8.33, 3.602, 4.135], [6.421, 5.922, 5.721], [1.766, 0.369, 3.809], [7.029, 1.319, 3.488], [5.44, 1.72, 8.077], [1.981, 6.251, 0.034], [2.436, 3.823, 1.436], [1.434, 5.993, 5.629], [6.374, 8.232, 10.316], [2.764, 1.302, 8.002], [0.282, 1.593, 7.59], [7.79, 8.952, 4.82], [2.755, 4.118, 4.04], [6.381, 4.179, 1.945], [1.708, 8.349, 1.641], [1.873, 3.684, 6.968], [10.108, 9.928, 2.166], [7.721, 3.113, 8.935], [0.526, 3.017, 3.008], [4.339, 9.837, 7.847], [4.989, 0.315, 4.784], [0.708, 8.046, 3.958], [7.696, 1.76, 5.981], [1.324, 1.409, 0.963], [0.798, 5.543, 3.075], [3.569, 6.714, 2.38], [7.6, 7.848, 7.326], [3.73, 2.174, 10.13], [9.313, 6.296, 4.76], [4.162, 5.064, 6.166], [9.415, 7.489, 2.002], [2.471, 9.255, 5.995], [7.008, 6.815, 3.319], [9.639, 4.925, 8.46], [9.557, 1.127, 4.195], [1.419, 3.111, 9.445], [9.311, 3.565, 0.452], [4.865, 0.093, 10.096], [5.26, 9.314, 1.996], [4.621, 1.764, 2.529]], "Si": [[9.003, 8.493, 7.956], [0.473, 6.466, 4.433], [2.282, 2.599, 0.348], [5.402, 1.635, 3.913], [0.258, 8.405, 2.352], [2.77, 7.205, 1.04], [5.035, 9.054, 0.402], [1.602, 2.445, 7.939], [8.211, 2.047, 4.452], [4.192, 0.936, 8.774], [8.654, 4.313, 9.562], [3.622, 8.685, 6.948], [1.663, 4.13, 2.848]], "Ti": [[7.149, 6.968, 9.204], [0.587, 1.148, 2.792], [7.638, 7.12, 5.003]]}}, "structure_relaxed_by_dft": {"cubic_cell_side_angstrom": 10.412, "positions_angstrom": {"Al": [[4.962, 6.48, 6.819], [2.578, 4.626, 5.712]], "La": [[6.002, 2.235, 0.787], [9.395, 1.354, 9.734], [5.114, 5.156, 3.539], [6.547, 10.105, 6.65], [6.419, 3.591, 6.871], [3.553, 9.343, 3.651], [1.059, 6.2, 8.371], [8.615, 5.012, 2.365], [7.675, 9.282, 2.322], [0.343, 10.256, 5.97]], "O": [[5.912, 6.055, 8.277], [9.055, 7.741, 9.395], [7.716, 5.562, 10.279], [5.401, 2.981, 4.796], [3.342, 7.254, 7.633], [7.782, 0.661, 0.672], [0.012, 8.175, 7.169], [4.894, 8.133, 5.954], [8.822, 10.091, 7.92], [3.764, 8.092, 0.09], [8.302, 3.608, 4.252], [6.437, 5.93, 5.711], [1.746, 0.489, 3.859], [7.036, 1.363, 3.446], [5.439, 1.708, 8.08], [1.919, 6.262, 0.049], [2.406, 3.807, 1.447], [1.457, 6.005, 5.613], [6.39, 8.298, 10.187], [2.756, 1.3, 7.988], [0.289, 1.629, 7.506], [7.777, 8.934, 4.816], [2.733, 4.078, 4.051], [6.392, 4.132, 2.031], [1.72, 8.396, 1.595], [1.906, 3.738, 7.034], [10.12, 9.921, 2.202], [7.676, 3.131, 9.009], [0.466, 3.028, 2.999], [4.315, 9.824, 7.824], [5.067, 0.294, 4.809], [0.745, 8.045, 3.928], [7.669, 1.695, 5.988], [1.312, 1.401, 1.017], [0.815, 5.541, 3.063], [3.546, 6.724, 2.373], [7.659, 7.831, 7.348], [3.696, 2.184, 10.136], [9.344, 6.302, 4.753], [4.173, 5.071, 6.145], [9.433, 7.487, 1.985], [2.496, 9.268, 5.927], [7.037, 6.803, 3.298], [9.552, 4.954, 8.477], [9.532, 1.131, 4.192], [1.355, 3.032, 9.458], [9.299, 3.607, 0.488], [4.809, 0.077, 10.09], [5.303, 9.253, 1.938], [4.567, 1.615, 2.579]], "Si": [[9.053, 8.481, 7.972], [0.504, 6.477, 4.413], [2.248, 2.58, 0.364], [5.424, 1.623, 3.927], [0.28, 8.396, 2.334], [2.758, 7.201, 1.03], [5.035, 9.025, 0.352], [1.603, 2.449, 7.936], [8.188, 2.039, 4.474], [4.181, 0.922, 8.752], [8.61, 4.337, 9.616], [3.617, 8.67, 6.906], [1.643, 4.11, 2.862]], "Ti": [[7.195, 6.969, 9.196], [0.54, 1.164, 2.811], [7.659, 7.103, 4.97]]}}, "run_times": ["a learned potential's quench at 7 K/ps in LAMMPS, 4 melts to a run, 4 runs (396 to 399 atoms): 2,480 to 4,207 s each on 4 vCPUs (AMD EPYC, Intel Xeon).", "a learned potential's quench of 6 small cells in LAMMPS (83 atoms): 191 s on 4 vCPUs (AMD EPYC).", "r²SCAN relaxation, 6 runs (78 to 83 atoms): 35 to 73 s each on 16 vCPUs (AMD EPYC).", "r²SCAN single point, 6 runs (78 to 83 atoms): 7 to 13 s each on 16 vCPUs (AMD EPYC, Intel Xeon).", "HSE06 single point, 6 runs (78 to 83 atoms): 22 to 25 s each on 16 vCPUs (AMD EPYC)."]}